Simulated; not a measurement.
{"material": "F-43m BP(100) on Pnma AlO₂H(100)", "family": "junctions of semiconductors and insulators", "design": {"substrate": "AlO2H", "film": "BP", "fit": 1}, "method": "One abrupt interface between two stoichiometric slabs in vacuum, at 0 K, with the film strained to the substrate. Indices are on the axes of each space group's standard setting. Each crystal was relaxed beforehand in r²SCAN+rVV10 in VASP. The learned potential PET-MAD ranked its faces and endings, and with D3 chose the arrangement, and but for magnetic metals and some other magnets set the film's thinning and inner displacements and each slab's far face, which DFT holds as they are. r²SCAN+rVV10 in our DFT code (PAW, 480 eV, dipole correction) relaxed up to 6 Å on each side of the interface, and the same atoms of each slab alone, for up to three pairs of endings. The values are those of the pair whose joined cell has the lowest energy in that DFT, once their unlike far faces are allowed for. The joined cells have the same atoms, and what one far face costs more than another is taken from single points of the same method, on slabs as wide as one repeat of the ending, which have those far faces, as the potential relaxed them, under the same top. Band edges are those of the unstrained bulk crystals in HSE06, plus any spin–orbit shift, lined up by the atoms' potentials in each slab's middle, and followed to the interface along any field there.", "check_against_measurements": {"summary": "The valence offsets were compared with published measurements on 103 pairs, whatever face was measured, and the conduction offsets on 40, many of them derived from measured gaps. They were 0.91 and 0.93 eV off (root mean square). Half of the valence offsets were within 0.38 eV, but 19 missed by over 1 eV, and the worst by 3.9 eV. Sorted afterwards, those with a face that is said to be made neutral by a partly filled plane, or with a warning of a field, did no better than predicting no change, and those with a gap of over 6 eV were about 1.2 eV off. The work and the dipole are unchecked. About a fifth of the library was added after this comparison: most of its magnets, ordered alloys and semimetals, every crystal of over 24 atoms, and those with Pr, Nd or a noble gas.", "properties": {"valence offset": {"bar": "missed, with a mean error in a change of 0.92 eV, against a bar of 0.35 and 1.76 for predicting no change", "least_change_taken_as_resolved": "0.95 eV"}, "conduction offset": {"bar": "missed, with a mean error in a change of 0.70 eV, against a bar of 0.35 and 1.42 for predicting no change", "least_change_taken_as_resolved": "0.95 eV"}}}, "known_limit": "Our DFT code often warns that a k-mesh, which is shifted off Γ, lacks the crystal's symmetry. For 107 bulk crystals with that warning, the HSE06 gaps were within 0.1 eV of VASP's. Its effect on the slabs is untested.", "warnings": ["Nothing tests how far the two crystals would react in time, or whether this interface could be grown. Other faces, endings or oxygen contents can give very different values."], "caution": "Some of these results are doubtful; see the notes after them.", "substrate": {"formula": "AlO2H", "space_group": "Pnma", "lattice_lengths_A": [9.377, 2.834, 4.359], "face": "(100)", "cells_in_the_ending": 1, "outer_planes_before_relaxing": "O, H at 0.3 Å, Al at 0.8 Å, O at 1.4 Å", "on_the_relaxed_bare_face": "each element's outermost atom lies at a depth of 0.0 Å for H, 0.4 Å for O and 1.4 Å for Al", "hse06_gap_eV": 7.85, "r2scan_rvv10_gap_without_spin_orbit_coupling_eV": 6.74, "spin_orbit_coupling_included": false, "bare_ionisation_energy_eV": 7.8, "bare_electron_affinity_eV": -0.05}, "film": {"formula": "BP", "space_group": "F-43m", "lattice_lengths_A": [4.527, 4.527, 4.527], "face": "(100)", "cells_in_the_ending": 2, "outer_planes_before_relaxing": "B, P₂ at 1.1 Å, B₂ at 2.3 Å", "on_the_relaxed_bare_face": "each element's outermost atom lies at a depth of 0.0 Å for B and 0.2 Å for P", "note": "The lattice lengths are the unstrained crystal's, and the bare levels the strained film's.", "hse06_gap_eV": 1.95, "r2scan_rvv10_gap_without_spin_orbit_coupling_eV": 1.38, "spin_orbit_coupling_included": false, "bare_ionisation_energy_eV": 5.52, "bare_electron_affinity_eV": 3.58}, "fit": "6 cells of BP(100) on 5 of AlO₂H(100), with [010] along [001], in 61.8 Å² and 280 atoms; the film is strained by +4.3% and −3.7% in the plane and +0.3% along its normal", "values": {"valence_offset_eV": 4.62, "conduction_offset_eV": -1.28, "work_of_separation_J_per_m2": null, "shortest_distance_across_A": 1.42, "interface_dipole_eV": 2.35, "alignment": "straddling (type I), with the lower conduction edge in BP and the higher valence edge in BP"}, "standard_errors": {}, "definitions": {"valence_offset_eV": "The film's valence edge less the substrate's.", "conduction_offset_eV": "The film's conduction edge less the substrate's.", "work_of_separation_J_per_m2": "The energy to part the interface into two relaxed slabs, with the film still strained.", "shortest_distance_across_A": "The shortest distance between an atom of the substrate and one of the film.", "interface_dipole_eV": "How far joining raises the film's levels against the substrate's, from where a common vacuum level puts them."}, "search": ["AlO₂H ends, before relaxing and in one cell of its face, in O, H at 0.3 Å, Al at 0.8 Å, O at 1.4 Å", "BP(100) is made neutral by a partly filled outer plane, and ends, before relaxing and in 2 cells of its face, in B, P₂ at 1.1 Å, B₂ at 2.3 Å"], "other_endings": null, "bonding": "shortest distance across 1.42 Å (B–O, the film's atom first); contacts within 1.17 times their covalent radii and 0.7 Å of both atoms' shortest: B–O 4.9 per nm² at 1.42–1.63 Å, B–Al 1.6 per nm² at 2.14 Å", "structure": {"cell_A": [[0.0, 4.359, 0.0], [-14.17, 0.0, 0.0], [0.0, 0.0, 56.0]], "symbols": "O H Al O O Al H O O H Al O O Al H O O H Al O O Al H O O H Al O O Al H O O H Al O O Al H O O H Al O O Al H O O H Al O O Al H O O H Al O O Al H O O H Al O O Al H O O H Al O O Al H O O H Al O O Al H O O H Al O O Al H O O H Al O O Al H O O H Al O O Al H O O H Al O O Al H O O H Al O O Al H O O H Al O O Al H O O H Al O O Al H O O H Al O O Al H O O H Al O O Al H O B P P B B P P B B P P B B P P B B P P B B P P B B P P B B P P B B P P B B P P B B P P B B P P B B P P B B P P B B P P B B P P B B P P B B P P B B P P B B P P B B P P B B P P B B P P B B P P B B P P B B P P B B P P B B P P B B P P B B P P B", "substrate_atoms": 160, "positions_from_the_learned_potential_A": [[-10.63, 0.56, 7.53], [-10.63, 1.53, 7.49], [-9.21, 4.17, 8.53], [-10.63, 3.04, 8.94], [-9.21, 0.9, 9.97], [-10.63, 1.98, 10.44], [-9.21, 3.99, 10.98], [-9.21, 3.04, 11.3], [-10.63, 1.31, 12.32], [-10.63, 0.37, 12.66], [-9.21, 2.38, 13.15], [-10.63, 3.46, 13.67], [-9.21, 1.28, 14.64], [-10.63, 0.2, 15.16], [-9.21, 2.55, 15.65], [-9.21, 3.49, 15.99], [-10.63, 0.87, 17.0], [-10.63, 1.81, 17.35], [-9.21, 4.16, 17.84], [-10.63, 3.08, 18.35], [-9.21, 0.9, 19.33], [-10.63, 1.98, 19.85], [-9.21, 3.99, 20.34], [-9.21, 3.05, 20.68], [-10.61, 1.34, 21.71], [-10.63, 0.39, 22.01], [-9.22, 2.4, 22.47], [-10.57, 3.5, 22.98], [-9.18, 1.37, 24.13], [-10.62, 0.25, 24.41], [-9.15, 2.59, 25.03], [-9.2, 3.58, 25.38], [-7.79, 0.56, 7.53], [-7.79, 1.53, 7.49], [-6.38, 4.17, 8.53], [-7.79, 3.04, 8.94], [-6.38, 0.9, 9.97], [-7.79, 1.98, 10.44], [-6.38, 3.99, 10.98], [-6.38, 3.04, 11.3], [-7.79, 1.31, 12.32], [-7.79, 0.37, 12.66], [-6.38, 2.38, 13.15], [-7.79, 3.46, 13.67], [-6.38, 1.28, 14.64], [-7.79, 0.2, 15.16], [-6.38, 2.55, 15.65], [-6.38, 3.49, 15.99], [-7.79, 0.87, 17.0], [-7.79, 1.81, 17.35], [-6.38, 4.16, 17.84], [-7.79, 3.08, 18.35], [-6.38, 0.9, 19.33], [-7.79, 1.98, 19.85], [-6.38, 3.99, 20.34], [-6.38, 3.05, 20.68], [-7.8, 1.32, 21.71], [-7.8, 0.36, 21.99], [-6.38, 2.39, 22.53], [-7.82, 3.47, 23.0], [-6.37, 1.29, 23.98], [-7.77, 0.24, 24.39], [-6.66, 2.96, 25.93], [-6.54, 3.75, 25.35], [-4.96, 0.56, 7.53], [-4.96, 1.53, 7.49], [-3.54, 4.17, 8.53], [-4.96, 3.04, 8.94], [-3.54, 0.9, 9.97], [-4.96, 1.98, 10.44], [-3.54, 3.99, 10.98], [-3.54, 3.04, 11.3], [-4.96, 1.31, 12.32], [-4.96, 0.37, 12.66], [-3.54, 2.38, 13.15], [-4.96, 3.46, 13.67], [-3.54, 1.28, 14.64], [-4.96, 0.2, 15.16], [-3.54, 2.55, 15.65], [-3.54, 3.49, 15.99], [-4.96, 0.87, 17.0], [-4.96, 1.81, 17.35], [-3.54, 4.16, 17.84], [-4.96, 3.08, 18.35], [-3.54, 0.9, 19.33], [-4.96, 1.98, 19.85], [-3.54, 3.99, 20.34], [-3.54, 3.05, 20.68], [-4.93, 1.3, 21.72], [-4.95, 0.35, 22.03], [-3.56, 2.35, 22.52], [-4.95, 3.43, 23.04], [-3.56, 1.21, 24.25], [-5.09, 0.14, 24.5], [-3.74, 2.43, 25.12], [-3.98, 3.36, 25.52], [-2.12, 0.56, 7.53], [-2.12, 1.53, 7.49], [-0.71, 4.17, 8.53], [-2.13, 3.04, 8.94], [-0.71, 0.9, 9.97], [-2.13, 1.98, 10.44], [-0.71, 3.99, 10.98], [-0.71, 3.04, 11.3], [-2.13, 1.31, 12.32], [-2.13, 0.37, 12.66], [-0.71, 2.38, 13.15], [-2.13, 3.46, 13.67], [-0.71, 1.28, 14.64], [-2.13, 0.2, 15.16], [-0.71, 2.55, 15.65], [-0.71, 3.49, 15.99], [-2.13, 0.87, 17.0], [-2.13, 1.81, 17.35], [-0.71, 4.16, 17.84], [-2.13, 3.08, 18.35], [-0.71, 0.9, 19.33], [-2.13, 1.98, 19.85], [-0.71, 3.99, 20.34], [-0.71, 3.05, 20.68], [-2.14, 1.3, 21.74], [-2.13, 0.35, 21.98], [-0.67, 2.38, 22.57], [-2.17, 3.39, 23.09], [-0.73, 1.27, 24.1], [-2.07, 0.17, 24.44], [-0.98, 2.52, 25.21], [-1.29, 3.36, 25.66], [-13.46, 0.56, 7.53], [-13.46, 1.53, 7.49], [-12.04, 4.17, 8.53], [-13.46, 3.04, 8.94], [-12.04, 0.9, 9.97], [-13.46, 1.98, 10.44], [-12.05, 3.99, 10.98], [-12.04, 3.04, 11.3], [-13.46, 1.31, 12.32], [-13.46, 0.37, 12.66], [-12.04, 2.38, 13.15], [-13.46, 3.46, 13.67], [-12.04, 1.28, 14.64], [-13.46, 0.2, 15.16], [-12.04, 2.55, 15.65], [-12.04, 3.49, 15.99], [-13.46, 0.87, 17.0], [-13.46, 1.81, 17.35], [-12.04, 4.16, 17.84], [-13.46, 3.08, 18.35], [-12.04, 0.9, 19.33], [-13.46, 1.98, 19.85], [-12.04, 3.99, 20.34], [-12.04, 3.05, 20.68], [-13.47, 1.33, 21.75], [-13.46, 0.41, 22.13], [-12.06, 2.45, 22.59], [-13.5, 3.49, 23.16], [-12.0, 1.32, 24.0], [-13.3, 0.28, 24.71], [-11.88, 2.99, 25.97], [-11.81, 3.67, 25.29], [-11.52, 1.56, 48.51], [-8.07, 0.37, 48.25], [-10.23, 2.75, 48.25], [-6.79, 3.74, 47.05], [-9.15, 1.56, 47.05], [-7.98, 2.65, 45.91], [-10.33, 0.47, 45.91], [-11.51, 1.56, 44.78], [-9.15, 3.74, 44.78], [-7.97, 0.47, 43.65], [-10.33, 2.65, 43.65], [-6.79, 3.74, 42.51], [-9.15, 1.56, 42.51], [-7.97, 2.65, 41.38], [-10.33, 0.47, 41.38], [-6.79, 1.56, 40.24], [-9.15, 3.74, 40.24], [-7.97, 0.47, 39.11], [-10.33, 2.65, 39.11], [-11.52, 3.74, 37.97], [-9.15, 1.56, 37.97], [-7.97, 2.65, 36.84], [-10.33, 0.47, 36.84], [-11.52, 1.56, 35.7], [-9.15, 3.74, 35.7], [-7.97, 0.47, 34.57], [-10.33, 2.65, 34.57], [-6.79, 3.74, 33.43], [-9.15, 1.56, 33.43], [-7.98, 2.64, 32.27], [-10.33, 0.48, 32.26], [-11.51, 1.59, 31.13], [-9.16, 3.74, 31.1], [-7.94, 0.45, 29.95], [-10.38, 2.67, 29.93], [-11.62, 3.81, 28.74], [-9.16, 1.54, 28.84], [-7.91, 2.54, 27.67], [-10.36, 0.57, 27.62], [-9.17, 3.68, 26.84], [-6.79, 1.56, 48.51], [-3.35, 0.37, 48.25], [-5.51, 2.75, 48.25], [-2.06, 3.74, 47.05], [-4.43, 1.56, 47.05], [-3.25, 2.65, 45.91], [-5.6, 0.47, 45.91], [-6.79, 1.56, 44.78], [-4.43, 3.74, 44.78], [-3.25, 0.47, 43.65], [-5.61, 2.65, 43.65], [-2.07, 3.74, 42.51], [-4.43, 1.56, 42.51], [-3.25, 2.65, 41.38], [-5.61, 0.47, 41.38], [-2.07, 1.56, 40.24], [-4.43, 3.74, 40.24], [-3.25, 0.47, 39.11], [-5.61, 2.65, 39.11], [-6.79, 3.74, 37.97], [-4.43, 1.56, 37.97], [-3.25, 2.65, 36.84], [-5.61, 0.47, 36.84], [-6.79, 1.56, 35.7], [-4.43, 3.74, 35.7], [-3.25, 0.47, 34.57], [-5.61, 2.65, 34.57], [-2.07, 3.74, 33.43], [-4.43, 1.56, 33.43], [-3.26, 2.64, 32.34], [-5.62, 0.46, 32.3], [-6.79, 1.54, 31.13], [-4.45, 3.69, 31.21], [-3.24, 0.42, 30.17], [-5.59, 2.61, 30.0], [-6.71, 3.69, 28.79], [-4.33, 1.45, 28.99], [-2.94, 2.37, 27.99], [-5.31, 0.36, 27.68], [-4.07, 3.46, 26.92], [-2.07, 1.56, 48.51], [-12.79, 0.37, 48.25], [-0.78, 2.75, 48.25], [-11.51, 3.74, 47.05], [-13.87, 1.56, 47.05], [-12.7, 2.65, 45.91], [-0.88, 0.47, 45.91], [-2.07, 1.56, 44.78], [-13.88, 3.74, 44.78], [-12.7, 0.47, 43.65], [-0.89, 2.65, 43.65], [-11.52, 3.74, 42.51], [-13.88, 1.56, 42.51], [-12.7, 2.65, 41.38], [-0.89, 0.47, 41.38], [-11.52, 1.56, 40.24], [-13.88, 3.74, 40.24], [-12.7, 0.47, 39.11], [-0.89, 2.65, 39.11], [-2.07, 3.74, 37.97], [-13.88, 1.56, 37.97], [-12.7, 2.65, 36.84], [-0.89, 0.47, 36.84], [-2.07, 1.56, 35.7], [-13.88, 3.74, 35.7], [-12.7, 0.47, 34.57], [-0.89, 2.65, 34.57], [-11.52, 3.74, 33.43], [-13.88, 1.56, 33.43], [-12.68, 2.66, 32.3], [-0.87, 0.47, 32.34], [-2.06, 1.56, 31.24], [-13.85, 3.78, 31.2], [-12.71, 0.53, 29.99], [-0.88, 2.68, 30.16], [-2.06, 3.73, 29.06], [-13.96, 1.67, 28.94], [-13.09, 2.87, 27.69], [-1.06, 0.62, 27.93], [-0.12, 4.07, 26.52]], "relaxed_positions_A": [[-10.63, 0.56, 7.53], [-10.63, 1.53, 7.49], [-9.21, 4.17, 8.53], [-10.63, 3.04, 8.94], [-9.21, 0.9, 9.97], [-10.63, 1.98, 10.44], [-9.21, 3.99, 10.98], [-9.21, 3.04, 11.3], [-10.63, 1.31, 12.32], [-10.63, 0.37, 12.66], [-9.21, 2.38, 13.15], [-10.63, 3.46, 13.67], [-9.21, 1.28, 14.64], [-10.63, 0.2, 15.16], [-9.21, 2.55, 15.65], [-9.21, 3.49, 15.99], [-10.63, 0.87, 17.0], [-10.63, 1.81, 17.35], [-9.21, 4.16, 17.84], [-10.63, 3.08, 18.35], [-9.21, 0.9, 19.33], [-10.63, 1.98, 19.85], [-9.21, 3.99, 20.34], [-9.21, 3.05, 20.68], [-10.61, 1.33, 21.68], [-10.63, 0.38, 21.99], [-9.22, 2.38, 22.49], [-10.57, 3.49, 22.97], [-9.18, 1.32, 24.07], [-10.63, 0.23, 24.44], [-9.14, 2.63, 25.14], [-9.21, 3.6, 25.43], [-7.79, 0.56, 7.53], [-7.79, 1.53, 7.49], [-6.38, 4.17, 8.53], [-7.79, 3.04, 8.94], [-6.38, 0.9, 9.97], [-7.79, 1.98, 10.44], [-6.38, 3.99, 10.98], [-6.38, 3.04, 11.3], [-7.79, 1.31, 12.32], [-7.79, 0.37, 12.66], [-6.38, 2.38, 13.15], [-7.79, 3.46, 13.67], [-6.38, 1.28, 14.64], [-7.79, 0.2, 15.16], [-6.38, 2.55, 15.65], [-6.38, 3.49, 15.99], [-7.79, 0.87, 17.0], [-7.79, 1.81, 17.35], [-6.38, 4.16, 17.84], [-7.79, 3.08, 18.35], [-6.38, 0.9, 19.33], [-7.79, 1.98, 19.85], [-6.38, 3.99, 20.34], [-6.38, 3.05, 20.68], [-7.8, 1.31, 21.67], [-7.8, 0.35, 21.95], [-6.39, 2.38, 22.54], [-7.82, 3.46, 22.98], [-6.38, 1.26, 23.95], [-7.78, 0.22, 24.39], [-6.69, 2.96, 25.94], [-6.56, 3.73, 25.34], [-4.96, 0.56, 7.53], [-4.96, 1.53, 7.49], [-3.54, 4.17, 8.53], [-4.96, 3.04, 8.94], [-3.54, 0.9, 9.97], [-4.96, 1.98, 10.44], [-3.54, 3.99, 10.98], [-3.54, 3.04, 11.3], [-4.96, 1.31, 12.32], [-4.96, 0.37, 12.66], [-3.54, 2.38, 13.15], [-4.96, 3.46, 13.67], [-3.54, 1.28, 14.64], [-4.96, 0.2, 15.16], [-3.54, 2.55, 15.65], [-3.54, 3.49, 15.99], [-4.96, 0.87, 17.0], [-4.96, 1.81, 17.35], [-3.54, 4.16, 17.84], [-4.96, 3.08, 18.35], [-3.54, 0.9, 19.33], [-4.96, 1.98, 19.85], [-3.54, 3.99, 20.34], [-3.54, 3.05, 20.68], [-4.94, 1.29, 21.7], [-4.96, 0.35, 22.02], [-3.56, 2.33, 22.56], [-4.95, 3.41, 23.06], [-3.56, 1.18, 24.19], [-5.1, 0.14, 24.53], [-3.74, 2.48, 25.25], [-4.03, 3.39, 25.6], [-2.12, 0.56, 7.53], [-2.12, 1.53, 7.49], [-0.71, 4.17, 8.53], [-2.13, 3.04, 8.94], [-0.71, 0.9, 9.97], [-2.13, 1.98, 10.44], [-0.71, 3.99, 10.98], [-0.71, 3.04, 11.3], [-2.13, 1.31, 12.32], [-2.13, 0.37, 12.66], [-0.71, 2.38, 13.15], [-2.13, 3.46, 13.67], [-0.71, 1.28, 14.64], [-2.13, 0.2, 15.16], [-0.71, 2.55, 15.65], [-0.71, 3.49, 15.99], [-2.13, 0.87, 17.0], [-2.13, 1.81, 17.35], [-0.71, 4.16, 17.84], [-2.13, 3.08, 18.35], [-0.71, 0.9, 19.33], [-2.13, 1.98, 19.85], [-0.71, 3.99, 20.34], [-0.71, 3.05, 20.68], [-2.15, 1.29, 21.72], [-2.13, 0.34, 21.96], [-0.67, 2.37, 22.59], [-2.16, 3.38, 23.08], [-0.72, 1.27, 24.08], [-2.05, 0.18, 24.42], [-1.03, 2.55, 25.28], [-1.34, 3.4, 25.69], [-13.46, 0.56, 7.53], [-13.46, 1.53, 7.49], [-12.04, 4.17, 8.53], [-13.46, 3.04, 8.94], [-12.04, 0.9, 9.97], [-13.46, 1.98, 10.44], [-12.05, 3.99, 10.98], [-12.04, 3.04, 11.3], [-13.46, 1.31, 12.32], [-13.46, 0.37, 12.66], [-12.04, 2.38, 13.15], [-13.46, 3.46, 13.67], [-12.04, 1.28, 14.64], [-13.46, 0.2, 15.16], [-12.04, 2.55, 15.65], [-12.04, 3.49, 15.99], [-13.46, 0.87, 17.0], [-13.46, 1.81, 17.35], [-12.04, 4.16, 17.84], [-13.46, 3.08, 18.35], [-12.04, 0.9, 19.33], [-13.46, 1.98, 19.85], [-12.04, 3.99, 20.34], [-12.04, 3.05, 20.68], [-13.48, 1.32, 21.72], [-13.46, 0.4, 22.11], [-12.05, 2.44, 22.6], [-13.49, 3.49, 23.13], [-11.99, 1.3, 23.98], [-13.3, 0.28, 24.72], [-11.92, 2.99, 26.0], [-11.82, 3.64, 25.27], [-11.51, 1.61, 48.57], [-8.07, 0.42, 48.31], [-10.23, 2.8, 48.32], [-6.79, 3.79, 47.12], [-9.15, 1.61, 47.12], [-7.97, 2.7, 45.97], [-10.32, 0.52, 45.97], [-11.51, 1.61, 44.85], [-9.15, 3.79, 44.84], [-7.97, 0.52, 43.71], [-10.33, 2.7, 43.71], [-6.79, 3.79, 42.58], [-9.15, 1.61, 42.58], [-7.97, 2.7, 41.44], [-10.33, 0.52, 41.44], [-6.79, 1.61, 40.31], [-9.15, 3.79, 40.31], [-7.97, 0.52, 39.17], [-10.33, 2.7, 39.17], [-11.51, 3.79, 38.04], [-9.15, 1.61, 38.04], [-7.97, 2.7, 36.9], [-10.33, 0.52, 36.9], [-11.51, 1.61, 35.77], [-9.15, 3.79, 35.77], [-7.97, 0.52, 34.64], [-10.33, 2.7, 34.64], [-6.79, 3.79, 33.5], [-9.15, 1.61, 33.5], [-7.99, 2.7, 32.33], [-10.33, 0.53, 32.33], [-11.53, 1.63, 31.19], [-9.17, 3.79, 31.16], [-7.95, 0.51, 30.02], [-10.39, 2.73, 29.99], [-11.63, 3.85, 28.79], [-9.18, 1.59, 28.92], [-7.92, 2.58, 27.73], [-10.38, 0.65, 27.64], [-9.19, 3.73, 26.92], [-6.79, 1.61, 48.57], [-3.35, 0.42, 48.31], [-5.51, 2.8, 48.32], [-2.06, 3.79, 47.12], [-4.43, 1.61, 47.12], [-3.25, 2.7, 45.97], [-5.6, 0.52, 45.97], [-6.79, 1.61, 44.85], [-4.43, 3.79, 44.84], [-3.25, 0.52, 43.71], [-5.61, 2.7, 43.71], [-2.07, 3.79, 42.58], [-4.43, 1.61, 42.58], [-3.25, 2.7, 41.44], [-5.61, 0.52, 41.44], [-2.07, 1.61, 40.31], [-4.43, 3.79, 40.31], [-3.25, 0.52, 39.17], [-5.61, 2.7, 39.17], [-6.79, 3.79, 38.04], [-4.43, 1.61, 38.04], [-3.25, 2.7, 36.9], [-5.61, 0.52, 36.9], [-6.79, 1.61, 35.77], [-4.43, 3.79, 35.77], [-3.25, 0.52, 34.64], [-5.61, 2.7, 34.64], [-2.07, 3.79, 33.5], [-4.43, 1.61, 33.5], [-3.25, 2.68, 32.4], [-5.62, 0.52, 32.37], [-6.8, 1.6, 31.2], [-4.45, 3.74, 31.28], [-3.24, 0.46, 30.22], [-5.59, 2.67, 30.07], [-6.73, 3.76, 28.85], [-4.35, 1.51, 29.05], [-2.96, 2.42, 28.04], [-5.34, 0.46, 27.7], [-4.11, 3.49, 27.02], [-2.07, 1.61, 48.57], [-12.79, 0.42, 48.31], [-0.78, 2.8, 48.32], [-11.51, 3.79, 47.12], [-13.87, 1.61, 47.12], [-12.7, 2.7, 45.97], [-0.88, 0.52, 45.97], [-2.07, 1.61, 44.85], [-13.87, 3.79, 44.84], [-12.69, 0.52, 43.71], [-0.89, 2.7, 43.71], [-11.51, 3.79, 42.58], [-13.88, 1.61, 42.58], [-12.69, 2.7, 41.44], [-0.89, 0.52, 41.44], [-11.51, 1.61, 40.31], [-13.88, 3.79, 40.31], [-12.69, 0.52, 39.17], [-0.89, 2.7, 39.17], [-2.07, 3.79, 38.04], [-13.88, 1.61, 38.04], [-12.69, 2.7, 36.9], [-0.89, 0.52, 36.9], [-2.07, 1.61, 35.77], [-13.88, 3.79, 35.77], [-12.69, 0.52, 34.64], [-0.89, 2.7, 34.64], [-11.51, 3.79, 33.5], [-13.88, 1.61, 33.5], [-12.68, 2.71, 32.37], [-0.87, 0.52, 32.39], [-2.06, 1.6, 31.3], [-13.85, 3.82, 31.25], [-12.71, 0.57, 30.04], [-0.88, 2.72, 30.21], [-2.05, 3.78, 29.1], [-13.95, 1.71, 28.99], [-13.06, 2.88, 27.71], [-1.02, 0.61, 27.98], [-0.14, 4.11, 26.53]], "largest_force_eV_per_A": 0.135}, "notes_on_the_results": {"warnings": ["Alone, the slab of BP has states deep in its gap, as a face that isn't fully reconstructed does. Its bare levels, the dipole and the work may therefore be far from a real surface's, and so may the line-up where the crystals hardly bond.", "The comparison with measurements ranked the pairs of endings by their works of separation less the learned potential's costs of cutting their faces, and wasn't repeated with this ranking."], "why_null": "Values of other_endings and work_of_separation_J_per_m2 that aren't known to be sound are left out."}, "run_times": ["structure search with the learned potential PET-MAD and D3 (280 atoms): 1,311 s on 16 vCPUs (AMD EPYC).", "r²SCAN+rVV10 potentials and edges of a bulk crystal in our DFT code, 2 runs (2 to 16 atoms): 6 to 8 s each on 16 vCPUs (AMD EPYC, Intel Xeon).", "HSE06 band edges of a bulk crystal in our DFT code, 2 runs (2 to 16 atoms): 5 to 7 s each on 16 vCPUs (AMD EPYC, Intel Xeon).", "r²SCAN+rVV10 relaxation of a slab in our DFT code, 5 runs (120 to 280 atoms): 113 to 2,773 s each on 16 vCPUs (Intel Xeon).", "r²SCAN+rVV10 single point of a slab in our DFT code, 5 runs (120 to 280 atoms): 58 to 564 s each on 16 vCPUs (Intel Xeon).", "r²SCAN+rVV10 single points of two or three slabs that differ in their far faces, for the ranking, in our DFT code (40 to 44 atoms): 133 s on 16 vCPUs (Intel Xeon).", "HSE06 band edges of AlO₂H, at listed points and over the zone, in our DFT code (16 atoms): 11 s on 16 vCPUs (Intel Xeon).", "HSE06 band edges of BP, at listed points and over the zone, in our DFT code (2 atoms): 7 s on 16 vCPUs (AMD EPYC)."]}